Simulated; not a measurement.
{"series": "Adsorption of CoCp2 on metals with adsorbed O", "what_changes": "the metal, with its usual cover of O", "about": "These values are gathered from the members' own records, and the series may have further members that aren't given here. A pair of members is compared in the methods that have both. The methods disagree on it if two put it in opposite orders, each by more than any stated margin, and it's otherwise too close to tell if one is within that margin. Signs are counted likewise. A percentage is null where the mean size is within the margin. Agreement between methods doesn't show that they're right.", "quantities": [{"quantity": "adsorption energy, in eV", "methods_and_checks": ["Plane-wave PAW DFT, with one adsorbate in a periodic slab's cell. A learned potential proposed the poses, r²SCAN+rVV10 relaxed the best, and the other functionals took its lowest structure, which they relaxed again on metals and left as it was elsewhere, so another form may be lower in them. Each value is for the lowest structure found in which the adsorbate stays whole, counted from the clean slab and the free adsorbate, and is negative for binding. A member that reacted in every start, or in effect in its lowest structure, is missing. Reactions weren't searched for and no barrier was calculated, so a member with no remark on a lower product may be only metastable too. Members can also differ in their cell, as each one's coverage shows, and unlike surfaces in their slab's thickness and in how fully they're ended."], "members": [{"member": "Mo(110), with half a layer of O in threefold hollows (2×1)", "note": "0.9 per nm²; no bond to the surface; its class is unchecked against measurements", "r²SCAN+rVV10": -1.36, "rev-vdW-DF2": -1.39, "vdW-DF2": -1.1}, {"member": "Ru(0001), with a quarter layer of O in hcp hollows (2×2)", "note": "1.0 per nm²; C bonded to the surface's Ru at 2.23 Å; its class is unchecked against measurements", "r²SCAN+rVV10": -1.65, "rev-vdW-DF2": -1.59, "vdW-DF2": -1.16}, {"member": "W(110), with half a layer of O in threefold hollows (2×1)", "note": "0.9 per nm²; no bond to the surface; its class is unchecked against measurements", "r²SCAN+rVV10": -1.33, "rev-vdW-DF2": -1.36, "vdW-DF2": -1.06}, {"member": "Ir(111), with a quarter layer of O in fcc hollows (2×2)", "note": "1.0 per nm²; C partly bonded to the surface's Ir at 2.65 Å; its class is unchecked against measurements", "r²SCAN+rVV10": -1.88, "rev-vdW-DF2": -1.83, "vdW-DF2": -1.39}], "agreement": {"margin": 0.05, "all methods": {"on_each_member's_sign": {"agree": 4, "disagree": 0}, "on_each_pair's_order": {"agree": 5, "disagree": 0, "too_close_to_tell": 1}}, "rev-vdW-DF2 against r²SCAN+rVV10": {"on_each_member's_sign": {"agree": 4, "disagree": 0}, "on_each_pair's_order": {"agree": 5, "disagree": 0, "too_close_to_tell": 1}, "mean_difference": 0.0125, "mean_absolute_difference_as_percent_of_the_mean_size": 2.7, "mean_absolute_difference_in_changes_between_members_as_percent_of_their_mean_size": 18.0}, "vdW-DF2 against r²SCAN+rVV10": {"on_each_member's_sign": {"agree": 4, "disagree": 0}, "on_each_pair's_order": {"agree": 5, "disagree": 0, "too_close_to_tell": 1}, "mean_difference": 0.378, "mean_absolute_difference_as_percent_of_the_mean_size": 24.3, "mean_absolute_difference_in_changes_between_members_as_percent_of_their_mean_size": 46.9}}}]}